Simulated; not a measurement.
{"material": "P6₃/mmc WSe₂(0001) on Pm-3m CsAu(110)", "family": "junctions of semiconductors and insulators", "design": {"substrate": "CsAu", "film": "WSe2", "fit": 1}, "method": "One abrupt interface between two stoichiometric slabs in vacuum, at 0 K, with the film strained to the substrate. Indices are on the axes of each space group's standard setting. Each crystal was relaxed beforehand in r²SCAN+rVV10 in VASP. The learned potential PET-MAD ranked its faces and endings, and with D3 chose the arrangement, and but for magnetic metals and some other magnets set the film's thinning and inner displacements and each slab's far face, which DFT holds as they are. r²SCAN+rVV10 in our DFT code (PAW, 480 eV, dipole correction) relaxed up to 6 Å on each side of the interface, and the same atoms of each slab alone, for up to three pairs of endings. The values are those of the pair with the highest work of separation less the cost of its two cuts, which is the potential's less what the bare slabs gain in DFT. Band edges are those of the unstrained bulk crystals in HSE06, plus any spin–orbit shift from r²SCAN in VASP, lined up by the atoms' potentials in each slab's middle, and followed to the interface along any field there.", "check_against_measurements": {"summary": "The valence offsets were compared with published measurements on 103 pairs, whatever face was measured, and the conduction offsets on 40, many of them derived from measured gaps. They were 0.91 and 0.93 eV off (root mean square). Half of the valence offsets were within 0.38 eV, but 19 missed by over 1 eV, and the worst by 3.9 eV. Sorted afterwards, those with a face that is said to be made neutral by a partly filled plane, or with a warning of a field, did no better than predicting no change, and those with a gap of over 6 eV were about 1.2 eV off. The work and the dipole are unchecked. About a fifth of the library was added after this comparison: most of its magnets, ordered alloys and semimetals, every crystal of over 24 atoms, and those with Pr, Nd or a noble gas.", "properties": {"valence offset": {"bar": "missed, with a mean error in a change of 0.92 eV, against a bar of 0.35 and 1.76 for predicting no change", "least_change_taken_as_resolved": "0.95 eV"}, "conduction offset": {"bar": "missed, with a mean error in a change of 0.70 eV, against a bar of 0.35 and 1.42 for predicting no change", "least_change_taken_as_resolved": "0.95 eV"}}}, "warnings": ["Nothing tests how far the two crystals would react in time, or whether this interface could be grown. Other faces, endings or oxygen contents can give very different values."], "substrate": {"formula": "CsAu", "space_group": "Pm-3m", "lattice_lengths_A": [4.21, 4.21, 4.21], "face": "(110)", "cells_in_the_ending": 1, "outer_planes_before_relaxing": "CsAu, CsAu at 3.0 Å", "on_the_relaxed_bare_face": "each element's outermost atom lies at a depth of 0.0 Å for Cs and 0.2 Å for Au", "hse06_gap_eV": 1.07, "r2scan_rvv10_gap_without_spin_orbit_coupling_eV": 1.21, "spin_orbit_coupling_included": true, "bare_ionisation_energy_eV": 3.42, "bare_electron_affinity_eV": 2.35}, "film": {"formula": "WSe2", "space_group": "P6_3/mmc", "lattice_lengths_A": [3.299, 3.299, 13.083], "face": "(0001)", "cells_in_the_ending": 1, "outer_planes_before_relaxing": "Se, W at 1.7 Å", "on_the_relaxed_bare_face": "each element's outermost atom lies at a depth of 0.0 Å for Se and 1.7 Å for W", "note": "The lattice lengths are the unstrained crystal's, and the bare levels the strained film's.", "hse06_gap_eV": 1.42, "r2scan_rvv10_gap_without_spin_orbit_coupling_eV": 1.12, "spin_orbit_coupling_included": true, "bare_ionisation_energy_eV": 5.09, "bare_electron_affinity_eV": 3.68}, "fit": "8 cells of WSe₂(0001) on 3 of CsAu(110), with [1-100] along [1-10], in 75.2 Å² and 144 atoms; the film is strained by +4.2% and −4.3% in the plane and +0.6% along its normal", "values": {"valence_offset_eV": -0.95, "conduction_offset_eV": -0.6, "work_of_separation_J_per_m2": 0.38, "shortest_distance_across_A": 3.46, "interface_dipole_eV": 0.72, "alignment": "staggered (type II), with the lower conduction edge in WSe₂ and the higher valence edge in CsAu"}, "standard_errors": {}, "definitions": {"valence_offset_eV": "The film's valence edge less the substrate's.", "conduction_offset_eV": "The film's conduction edge less the substrate's.", "work_of_separation_J_per_m2": "The energy to part the interface into two relaxed slabs, with the film still strained.", "shortest_distance_across_A": "The shortest distance between an atom of the substrate and one of the film.", "interface_dipole_eV": "How far joining raises the film's levels against the substrate's, from where a common vacuum level puts them."}, "search": ["the learned potential PET-MAD, with D3's dispersion, relaxed 32 placings, and has a work of separation of 0.50 J/m² for this one", "CsAu ends, before relaxing and in one cell of its face, in CsAu, CsAu at 3.0 Å", "WSe₂ ends, before relaxing and in one cell of its face, in Se, W at 1.7 Å"], "other_endings": [], "bonding": "shortest distance across 3.46 Å (Se–Au, the film's atom first); contacts within 1.17 times their covalent radii and 0.7 Å of both atoms' shortest: Se–Cs 10.6 per nm² at 3.62–4.06 Å", "structure": {"cell_A": [[0.0, 5.953, 0.0], [-12.629, 0.0, 0.0], [0.0, 0.0, 60.48]], "symbols": "Cs Au Cs Au Cs Au Cs Au Cs Au Cs Au Cs Au Cs Au Cs Au Cs Au Cs Au Cs Au Cs Au Cs Au Cs Au Cs Au Cs Au Cs Au Cs Au Cs Au Cs Au Cs Au Cs Au Cs Au Se W Se Se W Se Se W Se Se W Se Se W Se Se W Se Se W Se Se W Se Se W Se Se W Se Se W Se Se W Se Se W Se Se W Se Se W Se Se W Se Se W Se Se W Se Se W Se Se W Se Se W Se Se W Se Se W Se Se W Se Se W Se Se W Se Se W Se Se W Se Se W Se Se W Se Se W Se Se W Se", "substrate_atoms": 48, "positions_from_the_learned_potential_A": [[-8.42, 2.98, 6.55], [-6.32, 0.0, 6.73], [-8.42, 0.0, 9.6], [-6.32, 2.98, 9.51], [-8.42, 2.98, 12.53], [-6.31, 0.0, 12.53], [-8.42, 0.0, 15.5], [-6.31, 2.98, 15.5], [-8.42, 2.98, 18.48], [-6.31, 0.0, 18.48], [-8.42, 0.0, 21.46], [-6.31, 2.98, 21.46], [-8.42, 2.97, 24.43], [-6.31, 5.92, 24.4], [-8.41, 0.03, 27.47], [-6.32, 2.95, 27.2], [-4.21, 2.98, 6.55], [-2.11, 0.0, 6.73], [-4.21, 0.0, 9.6], [-2.11, 2.98, 9.51], [-4.21, 2.98, 12.53], [-2.1, 0.0, 12.53], [-4.21, 0.0, 15.5], [-2.1, 2.98, 15.5], [-4.21, 2.98, 18.48], [-2.1, 0.0, 18.48], [-4.21, 0.0, 21.46], [-2.1, 2.98, 21.46], [-4.2, 2.93, 24.44], [-2.12, 5.92, 24.4], [-4.22, 5.88, 27.47], [-2.11, 2.91, 27.21], [-12.63, 2.98, 6.55], [-10.53, 0.0, 6.73], [-0.0, 0.0, 9.6], [-10.53, 2.98, 9.51], [0.0, 2.98, 12.53], [-10.52, 0.0, 12.53], [0.0, 0.0, 15.5], [-10.52, 2.98, 15.5], [0.0, 2.98, 18.48], [-10.52, 0.0, 18.48], [0.0, 0.0, 21.46], [-10.52, 2.98, 21.46], [-0.0, 2.96, 24.43], [-10.51, 5.94, 24.39], [-12.6, 5.92, 27.46], [-10.51, 2.98, 27.2], [-2.3, 0.25, 53.93], [-0.72, 1.27, 52.26], [-2.3, 0.25, 50.6], [-0.73, 1.34, 47.25], [-2.31, 0.32, 45.58], [-0.73, 1.34, 43.91], [-2.31, 0.32, 40.68], [-0.73, 1.34, 39.02], [-2.31, 0.32, 37.35], [-0.72, 1.44, 34.0], [-2.3, 0.42, 32.35], [-0.73, 1.44, 30.68], [-5.46, 0.25, 53.93], [-3.88, 1.27, 52.26], [-5.46, 0.25, 50.6], [-3.89, 1.34, 47.25], [-5.46, 0.32, 45.58], [-3.89, 1.34, 43.91], [-5.47, 0.32, 40.68], [-3.89, 1.34, 39.02], [-5.47, 0.32, 37.35], [-3.88, 1.44, 34.0], [-5.46, 0.41, 32.34], [-3.88, 1.45, 30.69], [-3.88, 3.23, 53.93], [-2.3, 4.25, 52.26], [-3.88, 3.23, 50.6], [-2.31, 4.32, 47.25], [-3.89, 3.3, 45.58], [-2.31, 4.32, 43.91], [-3.89, 3.3, 40.68], [-2.31, 4.32, 39.02], [-3.89, 3.3, 37.35], [-2.3, 4.42, 34.01], [-3.88, 3.4, 32.34], [-2.3, 4.43, 30.67], [-8.62, 0.25, 53.93], [-7.04, 1.27, 52.26], [-8.62, 0.25, 50.6], [-7.04, 1.34, 47.25], [-8.62, 0.32, 45.58], [-7.04, 1.34, 43.91], [-8.62, 0.32, 40.68], [-7.05, 1.34, 39.02], [-8.62, 0.32, 37.35], [-7.04, 1.43, 34.0], [-8.62, 0.41, 32.33], [-7.03, 1.43, 30.67], [-7.04, 3.23, 53.93], [-5.46, 4.25, 52.26], [-7.04, 3.23, 50.6], [-5.46, 4.32, 47.25], [-7.04, 3.3, 45.58], [-5.46, 4.32, 43.91], [-7.05, 3.3, 40.68], [-5.47, 4.32, 39.02], [-7.05, 3.3, 37.35], [-5.46, 4.41, 34.0], [-7.04, 3.39, 32.33], [-5.46, 4.42, 30.67], [-11.77, 0.25, 53.93], [-10.2, 1.27, 52.26], [-11.78, 0.25, 50.6], [-10.2, 1.34, 47.25], [-11.78, 0.32, 45.58], [-10.2, 1.34, 43.91], [-11.78, 0.32, 40.68], [-10.2, 1.34, 39.02], [-11.78, 0.32, 37.35], [-10.2, 1.43, 34.0], [-11.78, 0.41, 32.34], [-10.2, 1.42, 30.67], [-10.19, 3.23, 53.93], [-8.62, 4.25, 52.26], [-10.2, 3.23, 50.6], [-8.62, 4.32, 47.25], [-10.2, 3.3, 45.58], [-8.62, 4.32, 43.91], [-10.2, 3.3, 40.68], [-8.62, 4.32, 39.02], [-10.2, 3.3, 37.35], [-8.62, 4.4, 34.0], [-10.2, 3.38, 32.33], [-8.62, 4.4, 30.68], [-0.72, 3.23, 53.93], [-11.78, 4.25, 52.26], [-0.72, 3.23, 50.6], [-11.78, 4.32, 47.25], [-0.73, 3.3, 45.58], [-11.78, 4.32, 43.91], [-0.73, 3.3, 40.68], [-11.78, 4.32, 39.02], [-0.73, 3.3, 37.35], [-11.77, 4.41, 34.0], [-0.73, 3.4, 32.34], [-11.77, 4.41, 30.68]], "relaxed_positions_A": [[-8.42, 2.98, 6.55], [-6.32, 0.0, 6.73], [-8.42, 0.0, 9.6], [-6.32, 2.98, 9.51], [-8.42, 2.98, 12.53], [-6.31, 0.0, 12.53], [-8.42, 0.0, 15.5], [-6.31, 2.98, 15.5], [-8.42, 2.98, 18.48], [-6.31, 0.0, 18.48], [-8.42, 0.0, 21.46], [-6.31, 2.98, 21.46], [-8.42, 2.98, 24.46], [-6.31, 5.94, 24.43], [-8.42, 0.05, 27.36], [-6.31, 2.97, 27.48], [-4.21, 2.98, 6.55], [-2.11, 0.0, 6.73], [-4.21, 0.0, 9.6], [-2.11, 2.98, 9.51], [-4.21, 2.98, 12.53], [-2.1, 0.0, 12.53], [-4.21, 0.0, 15.5], [-2.1, 2.98, 15.5], [-4.21, 2.98, 18.48], [-2.1, 0.0, 18.48], [-4.21, 0.0, 21.46], [-2.1, 2.98, 21.46], [-4.21, 2.95, 24.46], [-2.1, 5.93, 24.43], [-4.21, 5.9, 27.35], [-2.1, 2.92, 27.5], [-12.63, 2.98, 6.55], [-10.53, 0.0, 6.73], [-0.0, 0.0, 9.6], [-10.53, 2.98, 9.51], [0.0, 2.98, 12.53], [-10.52, 0.0, 12.53], [0.0, 0.0, 15.5], [-10.52, 2.98, 15.5], [0.0, 2.98, 18.48], [-10.52, 0.0, 18.48], [0.0, 0.0, 21.46], [-10.52, 2.98, 21.46], [0.0, 2.96, 24.46], [-10.52, 5.95, 24.42], [-12.61, 5.94, 27.35], [-10.52, 3.01, 27.47], [-2.29, 0.29, 53.78], [-0.72, 1.31, 52.11], [-2.29, 0.29, 50.45], [-0.72, 1.38, 47.1], [-2.3, 0.36, 45.43], [-0.72, 1.38, 43.76], [-2.3, 0.36, 40.53], [-0.72, 1.38, 38.86], [-2.3, 0.36, 37.2], [-0.72, 1.44, 33.96], [-2.3, 0.41, 32.3], [-0.72, 1.44, 30.63], [-5.45, 0.29, 53.78], [-3.87, 1.31, 52.11], [-5.45, 0.29, 50.45], [-3.88, 1.38, 47.1], [-5.46, 0.36, 45.43], [-3.88, 1.38, 43.76], [-5.46, 0.36, 40.53], [-3.88, 1.38, 38.86], [-5.46, 0.36, 37.2], [-3.88, 1.44, 33.96], [-5.46, 0.41, 32.3], [-3.87, 1.44, 30.64], [-3.87, 3.26, 53.78], [-2.3, 4.28, 52.11], [-3.87, 3.26, 50.45], [-2.3, 4.35, 47.1], [-3.88, 3.33, 45.43], [-2.3, 4.35, 43.76], [-3.88, 3.33, 40.53], [-2.3, 4.35, 38.86], [-3.88, 3.33, 37.2], [-2.3, 4.41, 33.96], [-3.87, 3.4, 32.29], [-2.3, 4.42, 30.62], [-8.61, 0.29, 53.78], [-7.03, 1.31, 52.11], [-8.61, 0.29, 50.45], [-7.03, 1.38, 47.1], [-8.61, 0.36, 45.43], [-7.03, 1.38, 43.76], [-8.62, 0.36, 40.53], [-7.04, 1.38, 38.86], [-8.62, 0.36, 37.2], [-7.04, 1.43, 33.96], [-8.61, 0.4, 32.29], [-7.03, 1.42, 30.62], [-7.03, 3.26, 53.78], [-5.45, 4.28, 52.11], [-7.03, 3.26, 50.45], [-5.46, 4.35, 47.1], [-7.03, 3.33, 45.43], [-5.46, 4.35, 43.76], [-7.04, 3.33, 40.53], [-5.46, 4.35, 38.86], [-7.04, 3.33, 37.2], [-5.46, 4.41, 33.96], [-7.03, 3.38, 32.28], [-5.46, 4.41, 30.62], [-11.77, 0.29, 53.78], [-10.19, 1.31, 52.11], [-11.77, 0.29, 50.45], [-10.19, 1.38, 47.1], [-11.77, 0.36, 45.43], [-10.19, 1.38, 43.76], [-11.77, 0.36, 40.53], [-10.19, 1.38, 38.86], [-11.77, 0.36, 37.2], [-10.19, 1.42, 33.95], [-11.77, 0.4, 32.29], [-10.19, 1.42, 30.62], [-10.19, 3.26, 53.78], [-8.61, 4.28, 52.11], [-10.19, 3.26, 50.45], [-8.61, 4.35, 47.1], [-10.19, 3.33, 45.43], [-8.61, 4.35, 43.76], [-10.19, 3.33, 40.53], [-8.62, 4.35, 38.86], [-10.19, 3.33, 37.2], [-8.61, 4.4, 33.95], [-10.19, 3.38, 32.28], [-8.61, 4.39, 30.62], [-0.71, 3.26, 53.78], [-11.77, 4.28, 52.11], [-0.72, 3.26, 50.45], [-11.77, 4.35, 47.1], [-0.72, 3.33, 45.43], [-11.77, 4.35, 43.76], [-0.72, 3.33, 40.53], [-11.77, 4.35, 38.86], [-0.72, 3.33, 37.2], [-11.77, 4.4, 33.95], [-0.72, 3.4, 32.29], [-11.77, 4.4, 30.62]], "largest_force_eV_per_A": 0.017}, "run_times": ["structure search with the learned potential PET-MAD and D3 (144 atoms): 275 s on 16 vCPUs (AMD EPYC).", "r²SCAN+rVV10 potentials and edges of a bulk crystal in our DFT code, 2 runs (2 to 6 atoms): 4 to 6 s each on 16 vCPUs (AMD EPYC).", "HSE06 band edges of a bulk crystal in our DFT code, 2 runs (2 to 6 atoms): 5 to 15 s each on 16 vCPUs (AMD EPYC).", "r²SCAN+rVV10 relaxation of a slab in our DFT code, 3 runs (48 to 144 atoms): 25 to 976 s each on 16 vCPUs (AMD EPYC, Intel Xeon).", "r²SCAN+rVV10 single point of a slab in our DFT code, 3 runs (48 to 144 atoms): 19 to 574 s each on 16 vCPUs (AMD EPYC, Intel Xeon)."]}